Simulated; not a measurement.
{"fragment": "CH3", "formula": "CH3", "covered_by": "F*, about 11.9 a nm²", "face": "RhAl(110)", "about": "Part of a network of reactions for the thermal atomic layer deposition of RhAl on itself. The slab was cut from the crystal at rev-vdW-DF2's lattice (a = 2.990 Å), and is 6.4 Å thick, with its lowest 50% of atoms held and Al and Rh outermost. In rev-vdW-DF2 it had the lowest surface energy of 8 endings of 5 low-index faces that aren't polar, each in its smallest cell, at chemical potentials midway between those of the film's equilibria with its two neighbouring solids. In rev-vdW-DF2's tests of this slab with Cl, CO and an adatom, a finer k-mesh than the energies' moved an energy of adsorption by up to 0.04 eV (2.3%), a wider cell (where the site was the same) by 0.009 eV (0.5%), and more held layers by 0.06 eV (3.7%), where the percentages are of those energies' mean size.", "method": "Plane-wave PAW DFT. rev-vdW-DF2 made the structures and vibrations, from starts that learned potentials proposed, and r²SCAN+rVV10, optB88-vdW and RPBE are single points on those structures. optB88-vdW is close kin to rev-vdW-DF2, so their agreement shows little. RPBE has no dispersion, so it binds large fragments too weakly, to the slab and to each other. A star marks what is adsorbed. Energies are electronic, with no zero-point energy unless they say so. PET-MAD ran with D3 dispersion.", "no_result": "In DFT no start left it on the surface with the layer and the slab whole, and with no bond to a spectator that would count here as another species. That doesn't show that it can't bind.", "run_times": ["a search for a fragment's layers with the learned potential PET-MAD (84 atoms): 1,673 s on 16 vCPUs (AMD EPYC).", "anneals by molecular dynamics, and relaxations with a learned potential, and not DFT (76 atoms): 103 s on one shared H100.", "relaxations with a learned potential, and not DFT, 2 runs (76 to 80 atoms): 1 to 4 s each on one shared H100.", "rev-vdW-DF2 relaxation of a slab, 9 runs (76 to 80 atoms): 71 to 425 s each on 16 vCPUs (AMD EPYC, Intel Xeon).", "rev-vdW-DF2 single point on a slab, with a search for lower electronic states, 2 runs (76 atoms): 30 to 245 s each on 16 vCPUs (AMD EPYC, Intel Xeon).", "a search for a fragment's poses with the learned potential PET-MAD (68 atoms): 46 s on 16 vCPUs (AMD EPYC).", "a search for a fragment's poses among spectators with the learned potential PET-MAD (80 atoms): 667 s on 16 vCPUs (Intel Xeon).", "r²SCAN+rVV10 single point on a slab, with a search for lower electronic states (76 atoms): 166 s on 16 vCPUs (Intel Xeon).", "optB88-vdW single point on a slab, with a search for lower electronic states (76 atoms): 48 s on 16 vCPUs (AMD EPYC).", "RPBE single point on a slab, with a search for lower electronic states (76 atoms): 37 s on 16 vCPUs (AMD EPYC)."]}